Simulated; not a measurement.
{"formula": "Sc4Al3Ge", "space_group": "Pmm2", "property": "orbital make-up of the electronic states", "method": {"name": "r²SCAN, with Löwdin's projections of the states", "program": "our DFT code", "known_error": "In our tests on 61 crystals, our DFT code and VASP agreed within 0.05 eV on a centre and 1 point on a share nine times in ten, but another choice of orbitals often changes a share by 10 to 60% of itself, and typically moves a centre by 0.1 eV, or by 0.3 for an early metal's d and 0.7 for a metal's p."}, "notes": ["Our DFT code projects the states on free atoms' orbitals, made orthogonal by Löwdin's method, and our own script averages over energy, so counts and shares are approximate.", "A shell's centre is the mean energy of the middle 80% of its filled states, over all its element's atoms, and its marks are the means around their 10% and 90% points. Its count includes its share of the bonds, so a formally empty shell has one too.", "Energies are from the Fermi level, and states are counted down to −17 eV. A shell may have gaps between its marks, so its centre is a mean and needn't be a level. Weight in a distant band can pull a mark far out, and the centre too.", "Densities of states are of both spins, and are converged to about 5%, except beside narrow peaks and in dips. Those at the Fermi level are averaged over about 0.1 eV, so beside a steep edge they take in its tail.", "The rest of the states lies in shells that aren't named, such as most elements' outer s, or in no orbital, as between the atoms. Most metals' empty p shells aren't projected on, so their neighbours' counts and shares take in part of that weight.", "The d shell of Sc is wide enough to take in part of the neighbours' states, so its weight in the filled states and at the Fermi level can be too high."], "structure": {"cell": {"a": 3.881, "b": 4.101, "c": 10.36}, "sites": [["Sc", "1a", 0, 0, 0], ["Sc", "1b", 0, 0.5, 0.4966], ["Sc", "1c", 0.5, 0, 0.2728], ["Sc", "1d", 0.5, 0.5, 0.7791], ["Al", "1a", 0, 0, 0.7201], ["Al", "1b", 0, 0.5, 0.214], ["Al", "1c", 0.5, 0, 0.557], ["Ge", "1d", 0.5, 0.5, 0.0538]], "relaxed_in": "r²SCAN", "starting_structure": "a guess, made by putting other elements into a known structure and scaling its cell"}, "values": {"filled_shells": {"Sc 3d": {"electrons_per_atom": 1.8, "centre_eV": -1.3, "lower_mark_eV": -4.3, "upper_mark_eV": -0.2}, "Al 3p": {"electrons_per_atom": 2.5, "centre_eV": -2.15, "lower_mark_eV": -5.8, "upper_mark_eV": -0.5}, "Ge 4s": {"electrons_per_atom": 1.3, "centre_eV": -8.82, "lower_mark_eV": -10.0, "upper_mark_eV": -4.4}, "Ge 4p": {"electrons_per_atom": 3.3, "centre_eV": -2.76, "lower_mark_eV": -5.3, "upper_mark_eV": -1.2}}, "states_at_the_fermi_level_per_eV_per_atom": 0.76, "mean_states_per_eV_per_atom_in_ranges_from_the_fermi_level": {"−1.5 to 0 eV": 0.74, "−0.3 to 0 eV": 0.84, "0 to 0.3 eV": 0.7, "0 to 1.5 eV": 0.62}, "shares_at_the_fermi_level_percent": {"Sc 3d": 73, "Al 3p": 18, "Ge 4p": 2, "the rest": 6}, "states_at_the_fermi_level_per_eV_per_atom_of_its_element": {"Sc 3d": 1.11, "Al 3p": 0.37, "Ge 4s": 0.008, "Ge 4p": 0.14}}, "ground_state": {"method": "r²SCAN", "program": "our DFT code", "energy_above_hull_meV_per_atom": 107, "magnetic_order": "none"}, "notes_on_the_results": {"notes": ["Within 1.5 eV of the Fermi level the density of states, per eV and atom and averaged over about 0.1 eV, is highest (0.87) at the lower end of that range. Within 1.5 eV of the Fermi level it is lowest (0.41) at +1.40 eV."]}, "run_times": {"this_property": ["Our DFT code, r²SCAN single point with density of states (8 atoms, 324 k-points, 1,904-point k-mesh for the density of states): 33 s on 16 vCPUs (AMD EPYC)."]}}